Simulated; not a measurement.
{"material": "P4₂/nmc HfO₂(101) on P-3m1 Ge₂Sb₂Te₅(0001)", "family": "junctions of semiconductors and insulators", "design": {"substrate": "Ge2Sb2Te5", "film": "HfO2 P4_2/nmc", "fit": 1}, "method": "One abrupt interface between two stoichiometric slabs in vacuum, at 0 K, with the film strained to the substrate. Indices are on the axes of each space group's standard setting. Each crystal was relaxed beforehand in r²SCAN+rVV10 in VASP. The learned potential PET-MAD ranked its faces and endings, and with D3 chose the arrangement, and but for magnetic metals and some other magnets set the film's thinning and inner displacements and each slab's far face, which DFT holds as they are. r²SCAN+rVV10 in our DFT code (PAW, 480 eV, dipole correction) relaxed up to 6 Å on each side of the interface, and the same atoms of each slab alone, for up to three pairs of endings. The values are those of the pair with the highest work of separation less the cost of its two cuts, which is the potential's less what the bare slabs gain in DFT. Band edges are those of the unstrained bulk crystals in HSE06, plus any spin–orbit shift from r²SCAN in VASP, lined up by the atoms' potentials in each slab's middle, and followed to the interface along any field there.", "check_against_measurements": {"summary": "The valence offsets were compared with published measurements on 103 pairs, whatever face was measured, and the conduction offsets on 40, many of them derived from measured gaps. They were 0.91 and 0.93 eV off (root mean square). Half of the valence offsets were within 0.38 eV, but 19 missed by over 1 eV, and the worst by 3.9 eV. Sorted afterwards, those with a face that is said to be made neutral by a partly filled plane, or with a warning of a field, did no better than predicting no change, and those with a gap of over 6 eV were about 1.2 eV off. The work and the dipole are unchecked. About a fifth of the library was added after this comparison: most of its magnets, ordered alloys and semimetals, every crystal of over 24 atoms, and those with Pr, Nd or a noble gas.", "properties": {"valence offset": {"bar": "missed, with a mean error in a change of 0.92 eV, against a bar of 0.35 and 1.76 for predicting no change", "least_change_taken_as_resolved": "0.95 eV"}, "conduction offset": {"bar": "missed, with a mean error in a change of 0.70 eV, against a bar of 0.35 and 1.42 for predicting no change", "least_change_taken_as_resolved": "0.95 eV"}}}, "warnings": ["Spin–orbit coupling may close or invert Ge₂Sb₂Te₅'s gap, which these edges don't allow for, so they may be out by a few tenths of an eV.", "Ge₂Sb₂Te₅ is a small ordered cell, which stands for a crystal whose mixed atoms are usually disordered. Its gap and band edges may differ from a random one's by a few tenths of an eV.", "Nothing tests how far the two crystals would react in time, or whether this interface could be grown. Other faces, endings or oxygen contents can give very different values."], "substrate": {"formula": "Ge2Sb2Te5", "space_group": "P-3m1", "lattice_lengths_A": [4.243, 4.243, 17.33], "face": "(0001)", "cells_in_the_ending": 1, "outer_planes_before_relaxing": "Te, Sb at 1.7 Å", "on_the_relaxed_bare_face": "each element's outermost atom lies at a depth of 0.0 Å for Te, 1.7 Å for Sb and 5.4 Å for Ge", "hse06_gap_eV": 0.33, "r2scan_rvv10_gap_without_spin_orbit_coupling_eV": 0.37, "spin_orbit_coupling_included": true, "bare_ionisation_energy_eV": 4.66, "bare_electron_affinity_eV": 4.33}, "film": {"formula": "HfO2", "space_group": "P4_2/nmc", "lattice_lengths_A": [3.564, 3.564, 5.152], "face": "(101)", "cells_in_the_ending": 1, "outer_planes_before_relaxing": "O₂, Hf₂ at 0.9 Å, O₂ at 1.6 Å, O₂ at 3.1 Å", "on_the_relaxed_bare_face": "each element's outermost atom lies at a depth of 0.0 Å for O and 0.9 Å for Hf", "note": "The lattice lengths are the unstrained crystal's, and the bare levels the strained film's.", "hse06_gap_eV": 6.3, "r2scan_rvv10_gap_without_spin_orbit_coupling_eV": 5.16, "spin_orbit_coupling_included": true, "bare_ionisation_energy_eV": 8.28, "bare_electron_affinity_eV": 1.97}, "fit": "2 cells of HfO₂(101) on 3 of Ge₂Sb₂Te₅(0001), with [1-1-1] along [1-100], in 46.8 Å² and 138 atoms; the film is strained by +3.1% and +1.6% in the plane and −2.2% along its normal", "values": {"valence_offset_eV": -3.38, "conduction_offset_eV": 2.59, "work_of_separation_J_per_m2": 0.41, "shortest_distance_across_A": 2.92, "interface_dipole_eV": 0.23, "alignment": "straddling (type I), with the lower conduction edge in Ge₂Sb₂Te₅ and the higher valence edge in Ge₂Sb₂Te₅"}, "standard_errors": {}, "definitions": {"valence_offset_eV": "The film's valence edge less the substrate's.", "conduction_offset_eV": "The film's conduction edge less the substrate's.", "work_of_separation_J_per_m2": "The energy to part the interface into two relaxed slabs, with the film still strained.", "shortest_distance_across_A": "The shortest distance between an atom of the substrate and one of the film.", "interface_dipole_eV": "How far joining raises the film's levels against the substrate's, from where a common vacuum level puts them."}, "search": ["the learned potential PET-MAD, with D3's dispersion, relaxed 32 placings, and has a work of separation of 0.38 J/m² for this one", "Ge₂Sb₂Te₅ ends, before relaxing and in one cell of its face, in Te, Sb at 1.7 Å", "HfO₂ ends, before relaxing and in one cell of its face, in O₂, Hf₂ at 0.9 Å, O₂ at 1.6 Å, O₂ at 3.1 Å"], "other_endings": [], "bonding": "shortest distance across 2.92 Å (O–Te, the film's atom first); contacts within 1.17 times their covalent radii and 0.7 Å of both atoms' shortest: Hf–Te 6.4 per nm² at 3.38–3.62 Å", "structure": {"cell_A": [[0.0, 7.35, 0.0], [-6.365, -3.675, 0.0], [0.0, 0.0, 67.2]], "symbols": "Te Sb Te Ge Te Ge Te Sb Te Te Sb Te Ge Te Ge Te Sb Te Te Sb Te Ge Te Ge Te Sb Te Te Sb Te Ge Te Ge Te Sb Te Te Sb Te Ge Te Ge Te Sb Te Te Sb Te Ge Te Ge Te Sb Te O O Hf Hf O O O O Hf Hf O O O O Hf Hf O O O O Hf Hf O O O O Hf Hf O O O O Hf Hf O O O O Hf Hf O O O O Hf Hf O O O O Hf Hf O O O O Hf Hf O O O O Hf Hf O O O O Hf Hf O O O O Hf Hf O O O O Hf Hf O O", "substrate_atoms": 54, "positions_from_the_learned_potential_A": [[-2.12, 1.23, 7.14], [-4.24, 0.0, 8.85], [-4.24, 2.45, 10.87], [-2.12, 1.22, 12.53], [-4.24, -0.0, 14.24], [-4.24, 2.45, 15.96], [-2.12, 1.22, 17.62], [-4.24, -0.0, 19.65], [-4.24, 2.45, 21.35], [-2.12, 1.22, 24.46], [-4.24, -0.0, 26.17], [-4.24, 2.45, 28.2], [-2.12, 1.22, 29.86], [-4.24, -0.0, 31.57], [-4.24, 2.45, 33.29], [-2.09, 1.17, 34.96], [-4.25, 0.0, 36.97], [-4.12, 2.42, 38.7], [-4.24, -2.45, 7.14], [-6.36, -3.67, 8.85], [-6.36, -1.22, 10.87], [-4.24, -2.45, 12.53], [0.0, 0.0, 14.24], [0.0, 2.45, 15.96], [-4.24, -2.45, 17.62], [0.0, 0.0, 19.65], [0.0, 2.45, 21.35], [-4.24, -2.45, 24.46], [0.0, 0.0, 26.17], [0.0, 2.45, 28.2], [-4.24, -2.45, 29.86], [0.0, 0.0, 31.57], [0.0, 2.45, 33.29], [-4.27, -2.44, 34.93], [-6.34, 3.67, 36.95], [-0.05, 2.56, 38.71], [-6.36, 1.23, 7.14], [-2.12, 3.68, 8.85], [-2.12, -1.22, 10.87], [-6.36, 1.22, 12.53], [-2.12, 3.67, 14.24], [-2.12, 6.12, 15.96], [-6.36, 1.22, 17.62], [-2.12, 3.67, 19.65], [-2.12, 6.12, 21.35], [-6.36, 1.22, 24.46], [-2.12, 3.67, 26.17], [-2.12, 6.12, 28.2], [-6.36, 1.22, 29.86], [-2.12, 3.67, 31.57], [-2.12, 6.12, 33.29], [-0.0, 4.97, 34.93], [-2.12, 3.61, 36.99], [-2.18, 6.06, 38.56], [-1.02, 4.82, 60.06], [-0.89, 1.71, 59.74], [-5.97, 3.5, 59.06], [-2.97, 1.62, 59.21], [-1.66, -0.45, 58.54], [-2.29, 3.52, 58.23], [-3.06, 1.29, 57.2], [-6.2, 3.73, 56.85], [-1.89, 3.52, 56.24], [-1.83, -0.11, 56.34], [-0.74, 5.15, 55.72], [-1.16, 1.81, 55.42], [-1.89, -0.33, 54.28], [-2.13, 3.76, 53.98], [-0.94, 1.7, 53.38], [-0.95, 5.4, 53.46], [-2.96, 1.52, 52.86], [-0.01, 0.09, 52.55], [-0.86, 5.23, 51.41], [-1.1, 1.97, 51.11], [-6.28, 3.6, 50.51], [-3.1, 1.78, 50.59], [-1.93, -0.27, 49.99], [-5.34, 1.98, 49.68], [-3.01, 1.61, 48.55], [-0.07, 0.19, 48.25], [-2.07, 3.65, 47.64], [-2.08, -0.01, 47.72], [-0.9, 5.3, 47.13], [-1.13, 2.04, 46.82], [-2.17, -0.34, 45.68], [-5.29, 2.06, 45.4], [-0.89, 2.01, 44.76], [-0.92, 5.6, 44.94], [-2.86, 1.61, 44.15], [-0.13, 0.25, 44.09], [-1.15, 5.54, 42.95], [-0.91, 2.14, 42.52], [-6.3, -3.57, 41.97], [-2.94, 1.95, 42.08], [-2.06, 0.13, 41.4], [-6.12, 2.07, 40.87], [-4.2, 2.98, 60.06], [-4.07, -0.12, 59.74], [-2.79, 5.33, 59.06], [-6.15, -0.22, 59.21], [-4.84, -2.29, 58.54], [-5.47, 1.68, 58.23], [-6.24, -0.54, 57.2], [-3.02, 5.57, 56.85], [-5.07, 1.69, 56.24], [-5.02, -1.95, 56.34], [-3.92, 3.31, 55.72], [-4.34, -0.03, 55.42], [-5.07, -2.17, 54.28], [-5.31, 1.92, 53.98], [-4.13, -0.13, 53.38], [-4.14, 3.56, 53.46], [-6.14, -0.32, 52.86], [-3.19, -1.75, 52.55], [-4.04, 3.39, 51.41], [-4.28, 0.14, 51.11], [-3.1, 5.43, 50.51], [-6.29, -0.06, 50.59], [-5.11, -2.11, 49.99], [-2.16, 3.82, 49.68], [-6.19, -0.23, 48.55], [-3.25, -1.65, 48.25], [-5.25, 1.81, 47.64], [-5.26, -1.84, 47.72], [-4.08, 3.46, 47.13], [-4.31, 0.2, 46.82], [-5.2, -1.94, 45.68], [-2.22, 3.94, 45.32], [-4.15, 0.06, 44.76], [-4.24, 3.79, 44.81], [-6.21, 0.02, 44.23], [-3.65, -1.7, 43.77], [-4.43, 3.16, 42.86], [-4.43, 0.38, 42.35], [-3.19, -1.62, 41.83], [-0.13, 4.09, 42.0], [-5.0, -2.21, 41.17], [-2.29, 3.89, 41.33]], "relaxed_positions_A": [[-2.12, 1.23, 7.14], [-4.24, 0.0, 8.85], [-4.24, 2.45, 10.87], [-2.12, 1.22, 12.53], [-4.24, 0.0, 14.24], [-4.24, 2.45, 15.96], [-2.12, 1.22, 17.62], [-4.24, 0.0, 19.65], [-4.24, 2.45, 21.35], [-2.12, 1.22, 24.46], [-4.24, 0.0, 26.17], [-4.24, 2.45, 28.2], [-2.12, 1.22, 29.86], [-4.24, 0.0, 31.57], [-4.24, 2.45, 33.29], [-2.1, 1.18, 34.98], [-4.25, 0.0, 37.03], [-4.15, 2.42, 38.75], [-4.24, -2.45, 7.14], [-6.36, -3.67, 8.85], [-6.36, -1.22, 10.87], [-4.24, -2.45, 12.53], [0.0, 0.0, 14.24], [0.0, 2.45, 15.96], [-4.24, -2.45, 17.62], [0.0, 0.0, 19.65], [0.0, 2.45, 21.35], [-4.24, -2.45, 24.46], [0.0, 0.0, 26.17], [0.0, 2.45, 28.2], [-4.24, -2.45, 29.86], [0.0, 0.0, 31.57], [0.0, 2.45, 33.29], [-4.29, -2.44, 34.95], [-6.36, 3.66, 36.9], [-0.06, 2.53, 38.73], [-6.36, 1.23, 7.14], [-2.12, 3.68, 8.85], [-2.12, -1.22, 10.87], [-6.36, 1.22, 12.53], [-2.12, 3.67, 14.24], [-2.12, 6.12, 15.96], [-6.36, 1.22, 17.62], [-2.12, 3.67, 19.65], [-2.12, 6.12, 21.35], [-6.36, 1.22, 24.46], [-2.12, 3.67, 26.17], [-2.12, 6.12, 28.2], [-6.36, 1.22, 29.86], [-2.12, 3.67, 31.57], [-2.12, 6.12, 33.29], [0.01, 4.96, 34.95], [-2.13, 3.62, 37.04], [-2.18, 6.07, 38.62], [-1.01, 4.81, 60.05], [-0.88, 1.71, 59.73], [-5.96, 3.49, 59.05], [-2.96, 1.61, 59.21], [-1.65, -0.46, 58.54], [-2.28, 3.51, 58.23], [-3.05, 1.29, 57.2], [-6.19, 3.72, 56.85], [-1.88, 3.52, 56.24], [-1.82, -0.12, 56.34], [-0.73, 5.14, 55.72], [-1.15, 1.8, 55.41], [-1.88, -0.34, 54.28], [-2.12, 3.75, 53.98], [-0.93, 1.7, 53.37], [-0.94, 5.39, 53.45], [-2.95, 1.51, 52.86], [0.0, 0.08, 52.55], [-0.85, 5.22, 51.41], [-1.09, 1.97, 51.11], [-6.27, 3.59, 50.51], [-3.1, 1.77, 50.59], [-1.92, -0.28, 49.99], [-5.33, 1.98, 49.68], [-3.0, 1.6, 48.54], [-0.06, 0.18, 48.24], [-2.06, 3.64, 47.64], [-2.07, -0.01, 47.72], [-0.89, 5.29, 47.12], [-1.12, 2.03, 46.81], [-2.16, -0.34, 45.68], [-5.29, 2.07, 45.42], [-0.88, 2.01, 44.76], [-0.91, 5.6, 44.94], [-2.86, 1.62, 44.16], [-0.12, 0.24, 44.1], [-1.12, 5.54, 42.95], [-0.9, 2.13, 42.54], [-6.29, -3.58, 41.98], [-2.92, 1.95, 42.08], [-2.05, 0.13, 41.42], [-6.1, 2.05, 40.88], [-4.19, 2.98, 60.05], [-4.06, -0.13, 59.73], [-2.78, 5.33, 59.05], [-6.14, -0.23, 59.21], [-4.83, -2.3, 58.54], [-5.46, 1.68, 58.23], [-6.23, -0.55, 57.2], [-3.01, 5.56, 56.85], [-5.06, 1.68, 56.24], [-5.01, -1.96, 56.34], [-3.91, 3.3, 55.72], [-4.33, -0.04, 55.41], [-5.06, -2.18, 54.28], [-5.3, 1.91, 53.98], [-4.12, -0.14, 53.37], [-4.13, 3.56, 53.45], [-6.13, -0.33, 52.86], [-3.18, -1.75, 52.55], [-4.03, 3.39, 51.41], [-4.27, 0.13, 51.11], [-3.09, 5.43, 50.51], [-6.28, -0.07, 50.59], [-5.1, -2.11, 49.99], [-2.15, 3.81, 49.68], [-6.18, -0.23, 48.54], [-3.24, -1.65, 48.24], [-5.24, 1.8, 47.64], [-5.25, -1.85, 47.72], [-4.07, 3.45, 47.12], [-4.3, 0.19, 46.81], [-5.18, -1.95, 45.68], [-2.21, 3.94, 45.32], [-4.14, 0.05, 44.75], [-4.23, 3.78, 44.81], [-6.2, 0.02, 44.25], [-3.62, -1.71, 43.78], [-4.44, 3.14, 42.87], [-4.41, 0.37, 42.38], [-3.18, -1.63, 41.83], [-0.12, 4.08, 42.0], [-5.0, -2.2, 41.2], [-2.29, 3.89, 41.36]], "largest_force_eV_per_A": 0.015}, "run_times": ["structure search with the learned potential PET-MAD and D3 (138 atoms): 279 s on 16 vCPUs (AMD EPYC).", "r²SCAN+rVV10 potentials and edges of a bulk crystal in our DFT code, 2 runs (6 to 9 atoms): 4 to 9 s each on 16 vCPUs (AMD EPYC).", "HSE06 band edges of a bulk crystal in our DFT code, 2 runs (6 to 9 atoms): 7 to 17 s each on 16 vCPUs (AMD EPYC).", "r²SCAN+rVV10 relaxation of a slab in our DFT code, 3 runs (54 to 138 atoms): 51 to 1,482 s each on 16 vCPUs (AMD EPYC).", "r²SCAN+rVV10 single point of a slab in our DFT code, 3 runs (54 to 138 atoms): 70 to 296 s each on 16 vCPUs (AMD EPYC)."]}